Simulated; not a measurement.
{"property": "how strain changes a point defect's energies", "host": "monoclinic ZrO2", "formula": "ZrO2", "defect": "Mg on a site of Zr", "symbol": "Mg_Zr", "method": "Plane-wave PAW DFT, in a supercell of 144 sites with one k-point away from Γ, Gaussian smearing of 0.01 eV and no symmetry, at 0 K and without vibrations, dispersion or spin–orbit coupling. Each charge starts from its own lowest site, structure and spin, which a search of many sites, rebonded shapes and random moves had found in r²SCAN and HSE06, without strain and with an older build. HSE06 relaxed the atoms to 0.005 eV/Å without strain, and to 0.01 at each strain of the series. DD-r²SCAN and r²SCAN each moved the atoms again, without strain. Each method has its own lattice and elastic constants, and its cutoff's middle is 510 eV in HSE06, 570 eV in DD-r²SCAN and 570 eV in r²SCAN. DD-r²SCAN is a dielectric-dependent global hybrid on r²SCAN, whose 20.6% of exact exchange is the inverse of r²SCAN's optical permittivity. Each relaxed cell was searched for lower electronic states. A strained one starts from the unstrained structure and magnetic order, so another form may come lower under strain. Dipoles come from the stress less the perfect supercell's, averaged over the defect's own symmetry. Charged formation energies have Kumagai and Oba's correction, with r²SCAN's static permittivity and its slope in the strain. Their dipoles take the band edge's own slope, in place of the program's estimated offset.", "known_error": "Against measurements, and as a share of their mean size, HSE06 missed the volumes of 12 dopants in Si, Ge, GaAs and diamond by 20% on average, the pressure shifts of 16 levels in Si, Ge, GaAs and InP by 19%, and the traceless dipoles of 6 defects in Si and diamond by 26%, with every clear sign right. Most of those levels' shifts are largely the band's own. No other host was checked, and so no oxide or nitride.", "definitions": "Strain and stress are positive in tension. The conventional cell's a lies along x and its b in the plane of x and y, and tensors are listed as xx, yy, zz, yz, xz and xy. The elastic dipole is minus the formation energy's slope in the strain, with the atoms' chemical potentials fixed. The relaxation volume is that energy's slope in the pressure, where 1 Å³ is 6.24 meV/GPa. It's the crystal's change of volume at a fixed number of sites. An atom's listed neighbours are only its nearest, and may leave out bonds that are over about a tenth longer. A charged defect's values depend on where its electrons go, and have the Fermi level tied to the valence band's top unless they name the conduction band. Where a strain splits either edge, dipoles and slopes take its mean, while the series takes the highest valence state and the lowest conduction one. Under biaxial strain the crystal is a film on the named plane with a free face, and under uniaxial stress a bar along the named direction with free sides, both by linear elasticity. The values hold only for the printed form and its copies under the host's symmetry. Any form on an unlike site or along an unlike bond wasn't strained, though it can lie close in energy and have slopes of the other sign.", "notes": ["By the search it can also take the charge +1 and +2, at which it wasn't strained."], "host_crystal": {"space_group": "P2_1/c", "a_b_c_Å": {"HSE06": [5.15, 5.197, 5.323], "DD-r²SCAN": [5.135, 5.199, 5.305], "r²SCAN": [5.153, 5.225, 5.33]}, "β_in_HSE06_degrees": 99.6, "volume_per_atom_Å3": {"HSE06": 11.71, "DD-r²SCAN": 11.65, "r²SCAN": 11.8}, "bulk_modulus_GPa": {"HSE06": 203, "DD-r²SCAN": 185, "r²SCAN": 176}, "elastic_constants_in_HSE06_GPa": {"C11": 344, "C12": 177, "C13": 107, "C15": 45, "C22": 393, "C23": 170, "C25": -6, "C33": 293, "C35": 1, "C44": 87, "C46": -10, "C55": 92, "C66": 130}, "band_gap_eV": {"HSE06": 5.3, "DD-r²SCAN": 6.02, "r²SCAN": 4.15}, "gap_under_pressure_meV_per_GPa": {"HSE06": -3.6, "DD-r²SCAN": 1.9, "r²SCAN": 0.8}, "dipole_to_add_per_unit_charge_for_the_conduction_band_in_HSE06_eV": [0.1, 3.7, -3.5, 0.0, -2.1, 0.0]}, "states": [{"charge": 0, "net_spin_μB": 0, "structure_in_HSE06": {"point_group_within_0.1_Å": "1", "in_words": "One Mg has 7 O at 2.04 to 2.36 Å, and lies 0.25 Å from a site of Zr, which in the perfect crystal has 7 neighbours at a mean 2.15 Å. The host's other largest moves are O by 0.83 Å and O by 0.63 Å.", "nearest_atoms_Å": ["Mg 0.00 0.00 0.00", "O 0.64 1.29 1.44", "O -1.79 0.95 -0.38", "O -1.22 -1.66 -0.09", "O 1.07 1.35 -1.24", "O 1.48 -1.35 -1.05", "O -1.14 -1.30 -1.50", "O 0.97 -1.33 1.69"]}, "Bader_charges_and_volumes_in_HSE06": "Mg +1.77 e and 4.9 Å³; the perfect host's O -1.36 e and 12.7 Å³; the perfect host's Zr +2.73 e and 9.8 Å³", "elastic_dipole_eV": {"HSE06": [2.3, -5.4, -1.8, 0.8, 3.6, -1.6], "DD-r²SCAN": [3.3, -6.3, 0.3, 1.0, 3.0, -1.6], "r²SCAN": [3.4, -5.6, 0.4, 0.9, 2.9, -1.6]}, "relaxation_volume_Å3": {"HSE06": -1.0, "DD-r²SCAN": 0.6, "r²SCAN": 0.7}, "slopes_of_the_formation_energy": {"meV_per_%_of_biaxial_strain": {"(0 0 1)": {"HSE06": 29, "DD-r²SCAN": 43, "r²SCAN": 36}}, "meV_per_%_of_strain_under_uniaxial_stress": {"[1 0 0]": {"HSE06": -28, "DD-r²SCAN": -44, "r²SCAN": -42}}}}, {"charge": -2, "net_spin_μB": 0, "structure_in_HSE06": {"point_group_within_0.1_Å": "1", "in_words": "One Mg has 6 O at 2.03 to 2.28 Å, and lies on a site of Zr, which in the perfect crystal has 7 neighbours at a mean 2.15 Å.", "nearest_atoms_Å": ["Mg 0.00 0.00 0.00", "O -1.69 1.08 -0.26", "O -1.11 -1.56 0.82", "O -0.71 -0.74 -1.88", "O 0.75 1.43 1.51", "O 1.68 -1.18 -0.94", "O 1.21 1.54 -1.17"]}, "Bader_charges_and_volumes_in_HSE06": "Mg +1.77 e and 4.9 Å³", "elastic_dipole_eV": {"HSE06": [6.3, -1.9, -3.4, -0.1, 0.1, -0.4], "DD-r²SCAN": [7.2, -2.9, -0.8, -0.1, -0.3, -0.5], "r²SCAN": [6.8, -3.0, -0.9, 0.0, -0.1, -0.5]}, "relaxation_volume_Å3": {"HSE06": 0.5, "DD-r²SCAN": 2.4, "r²SCAN": 2.2}, "relaxation_volume_with_the_Fermi_level_at_the_conduction_band_Å3": {"HSE06": 1.7, "DD-r²SCAN": 1.8, "r²SCAN": 1.9}, "slopes_of_the_formation_energy": {"meV_per_%_of_biaxial_strain": {"(0 0 1)": {"HSE06": -75, "DD-r²SCAN": -51, "r²SCAN": -47}}, "meV_per_%_of_strain_under_uniaxial_stress": {"[1 0 0]": {"HSE06": -74, "DD-r²SCAN": -87, "r²SCAN": -82}}}}], "levels": [{"transition": "(0/-2)", "above_the_valence_band_eV": {"HSE06": 1.39, "DD-r²SCAN": 1.68, "r²SCAN": 0.56}, "growth_of_its_distance_from_the_valence_band_meV_per_GPa": {"HSE06": 5, "DD-r²SCAN": 6, "r²SCAN": 5}, "growth_of_its_distance_from_the_conduction_band_meV_per_GPa": {"HSE06": -8, "DD-r²SCAN": -4, "r²SCAN": -4}}], "agreement_of_the_methods": "Each of the defect's volumes and slopes has 3 methods. Of the 9 that aren't close to zero, they differ on the sign of 1 (the volume of the charge 0), and their range is a median 37% of the largest size. They agree on the order of the charges' volumes.", "series_in_HSE06": {"hydrostatic_pressure": {"volume_change_%": [-1.5, 0.0, 1.5], "pressure_GPa": [2.91, 0.0, -3.05], "band_gap_eV": [5.294, 5.296, 5.311], "charge_0": {"change_in_formation_energy_meV": [-3, 0, 27], "mean_distance_from_Mg_to_its_5_nearest_O_Å": [2.1, 2.109, 2.12]}, "charge_-2": {"change_in_formation_energy_meV": [30, 0, -2], "mean_distance_from_Mg_to_its_5_nearest_O_Å": [2.136, 2.144, 2.153]}, "(0/-2)_above_the_valence_band_eV": [1.408, 1.391, 1.377]}, "biaxial_strain_on_(0 0 1)": {"strain_%": [-2.0, -1.0, 0.0, 1.0, 2.0], "stress_GPa": [-8.19, -4.09, 0.0, 3.97, 7.74], "volume_change_per_unit_strain": 1.05, "band_gap_eV": [5.553, 5.396, 5.296, 5.226, 5.17], "rise_of_the_valence_top_beyond_its_mean_slope_meV": [-42, -12, 0, -10, -36], "charge_0": {"change_in_formation_energy_meV": [-94, -41, 0, 17, 11], "mean_distance_from_Mg_to_its_5_nearest_O_Å": [2.066, 2.087, 2.109, 2.132, 2.157]}, "charge_-2": {"change_in_formation_energy_meV": [195, 89, 0, -68, -125], "mean_distance_from_Mg_to_its_5_nearest_O_Å": [2.109, 2.126, 2.144, 2.16, 2.176]}, "(0/-2)_above_the_valence_band_eV": [1.536, 1.456, 1.391, 1.348, 1.323]}, "uniaxial_stress_along_[1 0 0]": {"strain_%": [-1.0, 0.0, 1.0], "stress_GPa": [-2.3, 0.0, 2.43], "volume_change_per_unit_strain": 0.47, "band_gap_eV": [5.296, 5.296, 5.285], "charge_0": {"change_in_formation_energy_meV": [31, 0, -26], "mean_distance_from_Mg_to_its_5_nearest_O_Å": [2.107, 2.109, 2.113]}, "charge_-2": {"change_in_formation_energy_meV": [76, 0, -74], "mean_distance_from_Mg_to_its_5_nearest_O_Å": [2.141, 2.144, 2.148]}, "(0/-2)_above_the_valence_band_eV": [1.414, 1.391, 1.367]}}, "run_times": ["HSE06 relaxation and search for lower states of the perfect supercell, in the DFT code (144 atoms): 37 s on one H200.", "HSE06 relaxation and search for lower states, in the DFT code, 2 runs (144 atoms): 35 to 40 s each on one H200.", "HSE06 relaxations and searches for lower states under strain of the perfect supercell, in the DFT code, 2 runs (144 atoms): 54 to 107 s each on one H100.", "HSE06 relaxations and searches for lower states under strain of the perfect supercell, in the DFT code (144 atoms): 51 s on one H200.", "HSE06 relaxations and searches for lower states under strain, in the DFT code, 2 runs (144 atoms): 189 to 213 s each on one H200.", "DD-r²SCAN relaxation and search for lower states of the perfect supercell, in the DFT code (144 atoms): 49 s on one H200.", "DD-r²SCAN relaxation and search for lower states, in the DFT code, 2 runs (144 atoms): 43 to 48 s each on one H200.", "r²SCAN relaxation and search for lower states of the perfect supercell, in the DFT code (144 atoms): 147 s on 8 vCPUs (AMD EPYC).", "r²SCAN relaxation and search for lower states, in the DFT code, 2 runs (144 atoms): 162 to 340 s each on 8 vCPUs (AMD EPYC)."]}